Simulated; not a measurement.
{"formula": "Mn4NiAl5", "space_group": "P4/mmm", "property": "plasma frequency and Fermi velocity", "method": {"name": "r²SCAN", "program": "The DFT code and BoltzTraP2 26.3.1", "known_error": "In our tests on 28 metals, its plasma frequencies missed the measured ones by 13% in the median and were mostly too high, most of all in the magnets Fe and FeSn, at 1.7 and 2.6 times the measured."}, "notes": ["BoltzTraP2 interpolated the bands from 600 irreducible k-points. The sums over the Fermi surface are at 300 K, without spin–orbit coupling. The plasma frequency is Drude's, unscreened. All electrons are taken to have one mean free path λ, which isn't calculated. Correlations that make electrons heavier are left out.", "These are the figures of the magnetic order that is given, and can change much with that order.", "The remaining notes are on the crystal's structure and ground state.", "r²SCAN can give a metal moments that are too large, or that the real one lacks, and can choose the wrong order.", "r²SCAN's large moments on Mn made several metals' volumes over 5% too large in our tests."], "values": {"plasma_frequency_eV": 3.5, "rms_fermi_velocity_1e5_m_per_s": 4.14, "resistivity_times_mean_free_path_1e-16_ohm_m2": 18.1, "lowest_plasma_frequency_eV": 3.42, "highest_plasma_frequency_eV": 3.67, "resistivity_times_mean_free_path_along_best_axis_1e-16_ohm_m2": 16.8, "resistivity_times_mean_free_path_along_worst_axis_1e-16_ohm_m2": 21.4}, "structure": {"cell": {"a": 2.789, "c": 17.241}, "sites": [["Mn", "2g", 0, 0, 0.1899], ["Mn", "2g", 0, 0, 0.3968], ["Ni", "1a", 0, 0, 0], ["Al", "1d", 0.5, 0.5, 0.5], ["Al", "2h", 0.5, 0.5, 0.0868], ["Al", "2h", 0.5, 0.5, 0.2935]], "relaxed_in": "r²SCAN", "starting_structure": "a guess, made by putting other elements into another crystal's structure, and relaxing or resizing it with learned potentials"}, "ground_state": {"method": "r²SCAN", "program": "dft", "energy_above_hull_meV_per_atom": 5, "magnetic_order": "antiferromagnetic"}, "notes_on_the_results": {"notes": ["The plasma frequency is 3.42 eV in the ab plane and 3.67 along c, with a root mean square of 3.50. On their own k-mesh, these sums have 0.37 states per eV and atom at the Fermi level.", "The resistivity times λ is 16.8 × 10⁻¹⁶ Ω m² in the ab plane and 21.4 along c, with a harmonic mean of 18.1."]}, "run_times": {"this_property": ["r²SCAN single point with band energies, 8 runs (20 atoms, 338 k-points, spin-polarised): from 15 s (bands at 49 k-points) to 68 s (bands at 320 k-points) on 16 vCPUs (AMD EPYC), summing to 6.5 min.", "BoltzTraP2, band interpolation and Boltzmann transport, 4 runs (20 atoms, 28 bands): from 7 s (234 irreducible k-points) to 13 s (600 irreducible k-points) on 4 vCPUs, summing to 41 s.", "Together these used 1.8 vCPU-hours."]}}